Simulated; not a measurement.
{"series": "Adsorption of CH4 on amorphous HfO₂", "what_changes": "how the surface is ended", "about": "These values are gathered from the members' own records, and the series may have further members that aren't given here. A pair of members is compared in the methods that have both. The methods disagree on it if two put it in opposite orders, each by more than any stated margin, and it's otherwise too close to tell if one is within that margin. Signs are counted likewise. A percentage is null where the mean size is within the margin. Agreement between methods doesn't show that they're right.", "quantities": [{"quantity": "adsorption energy, in eV", "methods_and_checks": ["Plane-wave PAW DFT, with one adsorbate in a periodic slab's cell. A learned potential proposed the poses, r²SCAN+rVV10 relaxed the best, and the other functionals took its lowest structure, which they relaxed again on metals and left as it was elsewhere, so another form may be lower in them. Each value is for the lowest structure found in which the adsorbate stays whole, counted from the clean slab and the free adsorbate, and is negative for binding. A member that reacted in every start, or in effect in its lowest structure, is missing. Reactions weren't searched for and no barrier was calculated, so a member with no remark on a lower product may be only metastable too. Members can also differ in their cell, as each one's coverage shows, and unlike surfaces in their slab's thickness and in how fully they're ended."], "members": [{"member": "bare amorphous HfO₂", "note": "0.8 per nm²; C bonded to the surface's Hf at 2.77 Å; its class is unchecked against measurements", "r²SCAN+rVV10": -0.46, "rev-vdW-DF2": -0.35, "RPBE-D3": -0.27, "HSE06-D3": -0.44, "ωB97M-V": -0.47}, {"member": "amorphous HfO₂ with 6.7 F per nm²", "note": "0.8 per nm²; H partly bonded to the surface's Hf at 2.72 Å, reaching below the outermost atoms; counted from a metastable form of the clean slab; its class is unchecked against measurements", "r²SCAN+rVV10": -0.31, "rev-vdW-DF2": -0.23, "RPBE-D3": -0.27, "HSE06-D3": -0.33, "ωB97M-V": -0.32}, {"member": "amorphous HfO₂ with 6.7 OH per nm²", "note": "0.8 per nm²; no bond to the surface, reaching below the outermost atoms; its class is unchecked against measurements", "r²SCAN+rVV10": -0.29, "rev-vdW-DF2": -0.24, "RPBE-D3": -0.33, "HSE06-D3": -0.34, "ωB97M-V": -0.32}], "agreement": {"margin": 0.05, "all methods": {"on_each_member's_sign": {"agree": 3, "disagree": 0}, "on_each_pair's_order": {"agree": 0, "disagree": 1, "too_close_to_tell": 2}}, "rev-vdW-DF2 against r²SCAN+rVV10": {"on_each_member's_sign": {"agree": 3, "disagree": 0}, "on_each_pair's_order": {"agree": 2, "disagree": 0, "too_close_to_tell": 1}, "mean_difference": 0.08, "mean_absolute_difference_as_percent_of_the_mean_size": 22.6, "mean_absolute_difference_in_changes_between_members_as_percent_of_their_mean_size": 35.3}, "RPBE-D3 against r²SCAN+rVV10": {"on_each_member's_sign": {"agree": 3, "disagree": 0}, "on_each_pair's_order": {"agree": 0, "disagree": 1, "too_close_to_tell": 2}, "mean_difference": 0.0633, "mean_absolute_difference_as_percent_of_the_mean_size": 25.5, "mean_absolute_difference_in_changes_between_members_as_percent_of_their_mean_size": 135.3}, "HSE06-D3 against r²SCAN+rVV10": {"on_each_member's_sign": {"agree": 3, "disagree": 0}, "on_each_pair's_order": {"agree": 2, "disagree": 0, "too_close_to_tell": 1}, "mean_difference": -0.0167, "mean_absolute_difference_as_percent_of_the_mean_size": 8.5, "mean_absolute_difference_in_changes_between_members_as_percent_of_their_mean_size": 41.2}, "ωB97M-V against r²SCAN+rVV10": {"on_each_member's_sign": {"agree": 3, "disagree": 0}, "on_each_pair's_order": {"agree": 2, "disagree": 0, "too_close_to_tell": 1}, "mean_difference": -0.0167, "mean_absolute_difference_as_percent_of_the_mean_size": 4.7, "mean_absolute_difference_in_changes_between_members_as_percent_of_their_mean_size": 11.8}}}]}